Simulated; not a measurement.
{"title": "Ordered monolayers of R–PO(OH)₂ (R = dodecyl) on bare Cu(111)", "method": "Plane-wave PAW DFT in VASP 6.6.1, at 0 K with no vibrations. rev-vdW-DF2 relaxed the structures, and r²SCAN+rVV10, optB88-vdW and BEEF-vdW are single points on those. The three vdW-DFs use VASP's recommended PAW datasets at 500 eV, and r²SCAN+rVV10 harder ones at 600 eV. The single points have real-space projectors, a dipole correction and on a metal a finer mesh of k-points than the relaxations. Smearing is Gaussian, of 0.15 eV on a metal and otherwise 0.03, and energies are extrapolated to none. At each density, rigid molecules with extended chains were packed from random starts, the learned potential PET-MAD-S with D3 relaxed and varied the best of those, and DFT relaxed the lowest few. The free molecule is the lowest of up to four conformers, with its chain extended. Where a layer seemed to lie too high it had a further start, which was built from a like layer with another tail or on a like face, or came from a longer search on the potential.", "known_errors": "This kind of calculation missed our marks against measured monolayers, each of which was compared at its measured density, or else at the one with the lowest energy per molecule. For 33 layers the change of work function was off by 0.5 to 0.6 eV (69 to 87%, by the functional), mostly too negative, which is about as poor as guessing one value. Only 8 of those were measured from a clean face, and there rev-vdW-DF2 was off by 0.4 eV (56%). The tilts of 22 were off by 23° (109%), mostly too large. The thicknesses of 13 were off by 18%, and the densities of 18 by 19%, both mostly too small. The energies are unchecked. A second, harder search of 55 random layers found a packing over 0.1 eV lower for 3 of them, by up to 0.3 eV (16%). It moved their changes of work function, which depend strongly on the packing, by about 0.14 eV (12%) on average, and by up to 1.6 eV. Finer k-points moved 16 layers' energies by at most 0.02 eV (0.3% on average). The layer is a perfect crystal with at most three molecules in its cell, on a flat face. So small a cell can space the heads unevenly, which overstates a layer's crowding. A real layer has disordered chains, domains and pinholes, and may rebuild the face, as thiolates do on Cu, Ag and Au by binding adatoms. The search started from the stated form of the head, with acidic protons free to move, so another form may be lower. No barrier to forming the layer, or to its falling apart, was calculated. The energies leave out the entropy that a gas loses on binding, and any solvent, so they don't by themselves say which density forms. ", "face": {"name": "bare Cu(111)", "made": "The slab was cut from the bulk crystal, with 4 atomic layers. The lowest 2 are held at the bulk's places. It keeps the lattice constants of r²SCAN+rVV10, and was relaxed again in each layer's own cell."}, "molecule": {"formula": "C₁₂H₂₇O₃P", "smiles": "OP(=O)(O)CCCCCCCCCCCC", "R": "dodecyl"}, "equation": "R–PO(OH)₂ → RPO₃* + H₂", "notation": "* marks what is on the face, and a negative energy is downhill from the clean face and the gas. A tilt is from the face's normal, and the thickness runs from the clean face's highest atom to each molecule's highest, both other than H, and is averaged over the cell's molecules. The change of work function is that of the vacuum level over the face, against that under the slab.", "layers": [{"molecules_per_nm²": 5.21, "area_per_molecule_Å²": 19.2, "molecules_in_the_cell": 2, "k_points": "5×10", "energy_of_the_equation_per_molecule_eV": {"rev-vdW-DF2": -1.35, "r²SCAN+rVV10": -1.73, "optB88-vdW": -1.99, "BEEF-vdW": -0.61}, "energy_per_area_in_rev-vdW-DF2_eV_per_nm²": -7.0, "change_of_work_function_eV": {"rev-vdW-DF2": -0.57, "r²SCAN+rVV10": -0.58, "BEEF-vdW": -0.34}, "work_function_of_the_clean_slab_eV": {"rev-vdW-DF2": 5.07, "r²SCAN+rVV10": 4.95, "optB88-vdW": 5.09, "BEEF-vdW": 4.99}, "tilt_of_each_tail_degrees": [25, 26], "thickness_Å": 16.6, "gauche_bonds_within_the_cell's_tails": 0, "each_molecule's_bonds_to_the_face_Å": ["O–Cu 1.87, O–Cu 1.98, O–Cu 2.04, O–Cu 2.06", "O–Cu 1.89, O–Cu 1.96, O–Cu 1.98, O–Cu 2.02, O–Cu 2.08, O–Cu 2.39"], "packings_relaxed_with_the_potential": 80, "DFT's_other_packings_above_it_eV_per_molecule": [0.19, 0.45, 0.53], "doubts": ["Some of these results are doubtful; see the notes after them."], "notes_on_the_results": {"doubts": ["The molecules have pulled 1 Cu a cell out of the face, so they may go on to etch it."]}}, {"molecules_per_nm²": 4.55, "area_per_molecule_Å²": 22.0, "molecules_in_the_cell": 1, "k_points": "9×9", "energy_of_the_equation_per_molecule_eV": {"rev-vdW-DF2": -1.55, "r²SCAN+rVV10": -1.88, "optB88-vdW": -2.16, "BEEF-vdW": -0.96}, "energy_per_area_in_rev-vdW-DF2_eV_per_nm²": -7.0, "change_of_work_function_eV": {"rev-vdW-DF2": -1.17, "r²SCAN+rVV10": -1.16, "BEEF-vdW": -0.93}, "work_function_of_the_clean_slab_eV": {"rev-vdW-DF2": 5.08, "r²SCAN+rVV10": 4.96, "optB88-vdW": 5.09, "BEEF-vdW": 4.98}, "tilt_of_each_tail_degrees": [38], "thickness_Å": 15.0, "gauche_bonds_within_the_cell's_tails": 0, "each_molecule's_bonds_to_the_face_Å": ["O–Cu 2.03, O–Cu 2.06, O–Cu 2.09, O–Cu 2.12, O–Cu 2.14, O–Cu 2.16"], "packings_relaxed_with_the_potential": 80, "DFT's_other_packings_above_it_eV_per_molecule": [0.09]}, {"molecules_per_nm²": 3.64, "area_per_molecule_Å²": 27.4, "molecules_in_the_cell": 1, "k_points": "7×10", "energy_of_the_equation_per_molecule_eV": {"rev-vdW-DF2": -1.19, "r²SCAN+rVV10": -1.53, "optB88-vdW": -1.71, "BEEF-vdW": -0.62}, "energy_per_area_in_rev-vdW-DF2_eV_per_nm²": -4.3, "change_of_work_function_eV": {"rev-vdW-DF2": -0.71, "r²SCAN+rVV10": -0.71, "BEEF-vdW": -0.52}, "work_function_of_the_clean_slab_eV": {"rev-vdW-DF2": 5.07, "r²SCAN+rVV10": 4.95, "optB88-vdW": 5.08, "BEEF-vdW": 4.99}, "tilt_of_each_tail_degrees": [49], "thickness_Å": 12.7, "gauche_bonds_within_the_cell's_tails": 0, "each_molecule's_bonds_to_the_face_Å": ["O–Cu 1.98, O–Cu 2.06, O–Cu 2.09, O–Cu 2.09, O–Cu 2.21"], "packings_relaxed_with_the_potential": 80, "DFT's_other_packings_above_it_eV_per_molecule": [0.03, 0.19]}], "between_the_densities": {"molecules_per_nm²_with_the_lowest_energy_per_molecule": {"rev-vdW-DF2": 4.55, "r²SCAN+rVV10": 4.55, "optB88-vdW": 4.55, "BEEF-vdW": 4.55}, "one_density_is_within_0.05_eV_of_the_lowest_in_every_method": true, "energy_of_each_added_molecule_eV": {"from 3.64 to 4.55 per nm²": {"rev-vdW-DF2": -3.0, "r²SCAN+rVV10": -3.3, "optB88-vdW": -4.0, "BEEF-vdW": -2.3}, "from 4.55 to 5.21 per nm²": {"rev-vdW-DF2": 0.0, "r²SCAN+rVV10": -0.7, "optB88-vdW": -0.8, "BEEF-vdW": 1.8}}, "note": "An added molecule's energy is a small difference between two layers, which magnifies their errors several times."}, "structure_of_one_layer": {"molecules_per_nm²": 4.55, "cell_Å": [[5.035, 0.0, 0.0], [2.518, 4.36, 0.0], [0.0, 0.0, 42.0]], "atoms_Å": ["Cu 3.78 3.63 1.00 held", "Cu 5.04 2.91 3.06 held", "Cu 6.32 2.20 5.17", "Cu 2.53 1.44 7.94", "Cu 2.52 1.45 1.00 held", "Cu 3.78 0.73 3.06 held", "Cu 5.03 -0.00 5.12", "Cu 3.75 3.55 7.16", "Cu 6.29 3.63 1.00 held", "Cu 2.52 2.91 3.06 held", "Cu 3.77 2.15 5.16", "Cu 5.09 1.46 7.14", "Cu 5.04 1.45 1.00 held", "Cu 1.26 0.73 3.06 held", "Cu 2.49 0.02 5.19", "Cu 6.24 3.67 7.18", "O 1.04 4.34 9.16", "P 2.53 4.35 9.60", "O 3.26 3.07 9.10", "O 3.24 5.63 9.05", "C 2.68 4.43 11.39", "C 2.19 5.75 11.99", "C 2.71 5.94 13.42", "C 2.32 7.27 14.06", "C 2.93 7.48 15.44", "C 2.57 8.81 16.09", "C 3.23 9.03 17.45", "C 2.86 10.35 18.10", "C 3.53 10.57 19.46", "C 3.16 11.89 20.13", "C 3.82 12.08 21.49", "C 3.43 13.40 22.16", "H 2.16 3.56 11.83", "H 3.76 4.29 11.58", "H 1.09 5.79 11.97", "H 2.54 6.59 11.36", "H 3.81 5.86 13.41", "H 2.36 5.10 14.06", "H 2.63 8.10 13.40", "H 1.21 7.34 14.13", "H 4.04 7.40 15.36", "H 2.63 6.65 16.11", "H 1.46 8.87 16.20", "H 2.85 9.64 15.41", "H 4.33 8.97 17.33", "H 2.95 8.19 18.13", "H 3.12 11.19 17.42", "H 1.76 10.41 18.23", "H 4.63 10.52 19.33", "H 3.27 9.73 20.13", "H 3.43 12.73 19.46", "H 2.06 11.94 20.25", "H 3.56 11.24 22.15", "H 4.92 12.04 21.37", "H 3.93 13.52 23.14", "H 3.71 14.26 21.53", "H 2.35 13.45 22.33"]}, "run_times": ["rev-vdW-DF2 relaxation of a molecule in VASP, with the learned potential PET-MAD-S choosing the steps, 4 runs (43 atoms): 391 to 605 s each on 32 vCPUs (AMD EPYC, Intel Xeon).", "single points of a molecule in VASP, in rev-vdW-DF2, optB88-vdW, BEEF-vdW (43 atoms): 412 s on 32 vCPUs (AMD EPYC).", "single points of a molecule in VASP, in r²SCAN+rVV10 (43 atoms): 683 s on 32 vCPUs (AMD EPYC).", "rev-vdW-DF2 relaxation of a molecule in VASP, with the learned potential PET-MAD-S choosing the steps (2 atoms): 160 s on 8 vCPUs (AMD EPYC).", "single points of a molecule in VASP, in rev-vdW-DF2, optB88-vdW, BEEF-vdW (2 atoms): 206 s on 8 vCPUs (AMD EPYC).", "single points of a molecule in VASP, in r²SCAN+rVV10 (2 atoms): 183 s on 8 vCPUs (AMD EPYC).", "search over packings with the learned potential PET-MAD-S and D3 (110 atoms): 869 s on 32 vCPUs (AMD EPYC).", "rev-vdW-DF2 relaxation in VASP, with the learned potential PET-MAD-S choosing the steps, 9 runs (57 to 110 atoms): 1,942 to 6,295 s each on 32 vCPUs (AMD EPYC, Intel Xeon).", "rev-vdW-DF2 relaxation in VASP, with the learned potential PET-MAD-S choosing the steps, 6 runs (16 to 28 atoms): 716 to 1,574 s each on 16 vCPUs (AMD EPYC, Intel Xeon).", "single points in VASP, in rev-vdW-DF2, optB88-vdW, BEEF-vdW, 3 runs (57 to 110 atoms): 1,864 to 3,462 s each on 32 vCPUs (AMD EPYC).", "single points in VASP, in r²SCAN+rVV10, 6 runs (16 to 110 atoms): 1,221 to 4,035 s each on 32 vCPUs (AMD EPYC, Intel Xeon).", "single points in VASP, in rev-vdW-DF2, with spin, 3 runs (57 to 110 atoms): 649 to 1,120 s each on 32 vCPUs (AMD EPYC).", "single points in VASP, in rev-vdW-DF2, optB88-vdW, BEEF-vdW, 3 runs (16 to 28 atoms): 1,623 to 3,507 s each on 16 vCPUs (AMD EPYC, Intel Xeon).", "search over packings with the learned potential PET-MAD-S and D3, 2 runs (57 to 61 atoms): 294 to 339 s each on 16 vCPUs (AMD EPYC)."]}